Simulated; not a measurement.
{"formula": "CaRh2", "space_group": "P6_3/mmc", "property": "plasma frequency and Fermi velocity", "method": {"name": "r²SCAN", "program": "The DFT code and BoltzTraP2 26.3.1", "known_error": "In our tests on 28 metals, its plasma frequencies missed the measured ones by 13% in the median and were mostly too high, most of all in the magnets Fe and FeSn, at 1.7 and 2.6 times the measured."}, "notes": ["BoltzTraP2 interpolated the bands from 512 irreducible k-points. The sums over the Fermi surface are at 300 K, without spin–orbit coupling. The plasma frequency is Drude's, unscreened. All electrons are taken to have one mean free path λ, which isn't calculated. Correlations that make electrons heavier are left out."], "values": {"plasma_frequency_eV": 4.42, "rms_fermi_velocity_1e5_m_per_s": 4.66, "resistivity_times_mean_free_path_1e-16_ohm_m2": 12.4, "lowest_plasma_frequency_eV": 3.5, "highest_plasma_frequency_eV": 4.82, "resistivity_times_mean_free_path_along_best_axis_1e-16_ohm_m2": 11.0, "resistivity_times_mean_free_path_along_worst_axis_1e-16_ohm_m2": 17.0}, "structure": {"cell": {"a": 5.286, "c": 8.705}, "sites": [["Ca", "4f", "1/3", "2/3", 0.0682], ["Rh", "2a", 0, 0, 0], ["Rh", "6h", 0.8306, 0.6612, 0.25]], "relaxed_in": "r²SCAN", "starting_structure": "a guess, made by putting other elements into another crystal's structure, and relaxing or resizing it with learned potentials"}, "ground_state": {"method": "r²SCAN", "program": "dft", "energy_above_hull_meV_per_atom": 0, "magnetic_order": "none"}, "notes_on_the_results": {"notes": ["The plasma frequency is 4.82 eV in the ab plane and 3.50 along c, with a root mean square of 4.42. On their own k-mesh, these sums have 0.60 states per eV and atom at the Fermi level.", "The resistivity times λ is 11.0 × 10⁻¹⁶ Ω m² in the ab plane and 17.0 along c, with a harmonic mean of 12.4."]}, "run_times": {"this_property": ["r²SCAN single point with band energies (12 atoms, 320 k-points, bands at 48 k-points): 23 s on 4 vCPUs (Intel Xeon).", "r²SCAN single point with band energies, 6 runs (12 atoms, 320 k-points): from 10 s (bands at 320 k-points) to 39 s (bands at 512 k-points) on 16 vCPUs, summing to 2.4 min.", "BoltzTraP2, band interpolation and Boltzmann transport, 4 runs (12 atoms, 10 bands): from 6 s (48 irreducible k-points) to 10 s (512 irreducible k-points) on 4 vCPUs (AMD EPYC), summing to 31 s.", "Together these used 41 vCPU-minutes."]}}